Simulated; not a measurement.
{"formula": "CaPd3Si2", "space_group": "Imma", "property": "orbital make-up of the electronic states", "method": {"name": "r²SCAN, with Löwdin's projections of the states", "program": "our DFT code", "known_error": "In our tests on 61 crystals, our DFT code and VASP agreed within 0.05 eV on a centre and 1 point on a share nine times in ten, but another choice of orbitals often changes a share by 10 to 60% of itself, and typically moves a centre by 0.1 eV, or by 0.3 for an early metal's d and 0.7 for a metal's p."}, "notes": ["Our DFT code projects the states on free atoms' orbitals, made orthogonal by Löwdin's method, and our own script averages over energy, so counts and shares are approximate.", "A shell's centre is the mean energy of the middle 80% of its filled states, over all its element's atoms, and its marks are the means around their 10% and 90% points. Its count includes its share of the bonds, so a formally empty shell has one too.", "Energies are from the Fermi level, and states are counted down to −12 eV, or −17 for Si 3p. A shell may have gaps between its marks, so its centre is a mean and needn't be a level. Weight in a distant band can pull a mark far out, and the centre too.", "Densities of states are of both spins, and are converged to about 5%, except beside narrow peaks and in dips. Those at the Fermi level are averaged over about 0.1 eV, so beside a steep edge they take in its tail.", "The rest of the states lies in shells that aren't named, such as most elements' outer s, or in no orbital, as between the atoms. Most metals' empty p shells aren't projected on, so their neighbours' counts and shares take in part of that weight.", "The empty d shell of Ca is projected on for the shares, and not for the counts.", "The d shell of Ca is wide enough to take in part of the neighbours' states, so its weight at the Fermi level can be too high."], "structure": {"cell": {"a": 7.188, "b": 9.862, "c": 5.664}, "sites": [["Ca", "4e", 0, 0.25, 0.7123], ["Pd", "4c", 0.25, 0.25, 0.25], ["Pd", "8f", 0.2977, 0, 0], ["Si", "8h", 0, 0.0785, 0.1813]], "relaxed_in": "r²SCAN", "starting_structure": "a guess, made by putting other elements into another crystal's structure, and relaxing or resizing it with learned potentials"}, "values": {"filled_shells": {"Pd 4d": {"electrons_per_atom": 9.4, "centre_eV": -4.04, "lower_mark_eV": -6.0, "upper_mark_eV": -2.4}, "Si 3p": {"electrons_per_atom": 3.0, "centre_eV": -4.24, "lower_mark_eV": -7.2, "upper_mark_eV": -0.9}}, "states_at_the_fermi_level_per_eV_per_atom": 0.35, "mean_states_per_eV_per_atom_in_ranges_from_the_fermi_level": {"−1.5 to 0 eV": 0.29, "−0.3 to 0 eV": 0.35, "0 to 0.3 eV": 0.36, "0 to 1.5 eV": 0.37}, "shares_at_the_fermi_level_percent": {"Si 3p": 30, "Pd 4d": 27, "Ca 3d": 19, "the rest": 24}, "states_at_the_fermi_level_per_eV_per_atom_of_its_element": {"Ca 3d": 0.4, "Pd 4d": 0.19, "Si 3p": 0.32}}, "ground_state": {"method": "r²SCAN", "program": "our DFT code", "energy_above_hull_meV_per_atom": 0, "magnetic_order": "none"}, "notes_on_the_results": {"notes": ["Within 1.5 eV of the Fermi level the density of states, per eV and atom and averaged over about 0.1 eV, is highest (0.42) at +1.40 eV. Within 1.5 eV of the Fermi level it is lowest (0.14) at −1.00 eV.", "The remaining notes are on the crystal's structure and ground state.", "The crystal's relaxation began in space group Imm2 with 12 atoms in the primitive cell, and ended within 0.03 Å of the higher symmetry of space group Imma."]}, "run_times": {"this_property": ["Our DFT code, r²SCAN single point with density of states, 2 runs (12 atoms, 8×8×8 k-mesh, 15×15×15 k-mesh for the density of states): 71 s to 1.8 min each on 16 vCPUs (AMD EPYC).", "Of these, the runs added for the analysis of the shells (methods run: r²SCAN) used 19 vCPU-minutes.", "Of these, the runs added for the analysis of the Fermi level (methods run: r²SCAN) used 29 vCPU-minutes.", "A calculation may also rest on runs that weren't added for it."]}}